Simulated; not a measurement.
{"title": "Ordered monolayers of R–C≡CH (R = butyl) on bare W(110)", "method": "Plane-wave PAW DFT in VASP 6.6.1, at 0 K with no vibrations. rev-vdW-DF2 relaxed the structures, and r²SCAN+rVV10, optB88-vdW and BEEF-vdW are single points on those. The three vdW-DFs use VASP's recommended PAW datasets at 500 eV, and r²SCAN+rVV10 harder ones at 600 eV. The single points have real-space projectors, a dipole correction and on a metal a finer mesh of k-points than the relaxations. Smearing is Gaussian, of 0.15 eV on a metal and otherwise 0.03, and energies are extrapolated to none. At each density, rigid molecules with extended chains were packed from random starts, the learned potential PET-MAD-S with D3 relaxed and varied the best of those, and DFT relaxed the lowest few. The free molecule is the lowest of up to four conformers, with its chain extended.", "known_errors": "This kind of calculation missed our marks against measured monolayers, each of which was compared at its measured density, or else at the one with the lowest energy per molecule. For 33 layers the change of work function was off by 0.5 to 0.6 eV (69 to 87%, by the functional), mostly too negative, which is about as poor as guessing one value. Only 8 of those were measured from a clean face, and there rev-vdW-DF2 was off by 0.4 eV (56%). The tilts of 22 were off by 23° (109%), mostly too large. The thicknesses of 13 were off by 18%, and the densities of 18 by 19%, both mostly too small. The energies are unchecked. A second, harder search of 55 random layers found a packing over 0.1 eV lower for 3 of them, by up to 0.3 eV (16%). It moved their changes of work function, which depend strongly on the packing, by about 0.14 eV (12%) on average, and by up to 1.6 eV. Finer k-points moved 16 layers' energies by at most 0.02 eV (0.3% on average). The layer is a perfect crystal with at most three molecules in its cell, on a flat face. So small a cell can space the heads unevenly, which overstates a layer's crowding. A real layer has disordered chains, domains and pinholes, and may rebuild the face, as thiolates do on Cu, Ag and Au by binding adatoms. The search started from the stated form of the head, with acidic protons free to move, so another form may be lower. No barrier to forming the layer, or to its falling apart, was calculated. The energies leave out the entropy that a gas loses on binding, and any solvent, so they don't by themselves say which density forms. ", "face": {"name": "bare W(110)", "made": "The slab was cut from the bulk crystal, with 4 atomic layers. The lowest 2 are held at the bulk's places. It keeps the lattice constants of r²SCAN+rVV10, and was relaxed again in each layer's own cell."}, "molecule": {"formula": "C₆H₁₀", "smiles": "C#CCCCC", "R": "butyl"}, "equation": "R–C≡CH → RCC* + ½ H₂", "notation": "* marks what is on the face, and a negative energy is downhill from the clean face and the gas. A tilt is from the face's normal, and the thickness runs from the clean face's highest atom to each molecule's highest, both other than H, and is averaged over the cell's molecules. The change of work function is that of the vacuum level over the face, against that under the slab.", "layers": [{"molecules_per_nm²": 4.72, "area_per_molecule_Å²": 21.2, "molecules_in_the_cell": 1, "k_points": "9×10", "energy_of_the_equation_per_molecule_eV": {"rev-vdW-DF2": -3.93, "r²SCAN+rVV10": -4.24, "optB88-vdW": -3.84, "BEEF-vdW": -3.45}, "energy_per_area_in_rev-vdW-DF2_eV_per_nm²": -18.5, "change_of_work_function_eV": {"rev-vdW-DF2": -1.14, "r²SCAN+rVV10": -1.25, "optB88-vdW": -1.09, "BEEF-vdW": -1.05}, "work_function_of_the_clean_slab_eV": {"rev-vdW-DF2": 5.09, "r²SCAN+rVV10": 5.02, "optB88-vdW": 5.07, "BEEF-vdW": 5.07}, "tilt_of_each_tail_degrees": [41], "thickness_Å": 6.0, "gauche_bonds_within_the_cell's_tails": 0, "each_molecule's_bonds_to_the_face_Å": ["C–W 2.01, C–W 2.17, C–W 2.17, C–W 2.18, C–W 2.39, C–W 2.44"], "packings_relaxed_with_the_potential": 53, "DFT's_other_packings_above_it_eV_per_molecule": [0.14]}, {"molecules_per_nm²": 4.04, "area_per_molecule_Å²": 24.7, "molecules_in_the_cell": 2, "k_points": "5×8", "energy_of_the_equation_per_molecule_eV": {"rev-vdW-DF2": -3.95, "r²SCAN+rVV10": -4.29, "optB88-vdW": -3.86, "BEEF-vdW": -3.49}, "energy_per_area_in_rev-vdW-DF2_eV_per_nm²": -16.0, "change_of_work_function_eV": {"rev-vdW-DF2": -1.05, "r²SCAN+rVV10": -1.17, "optB88-vdW": -1.0, "BEEF-vdW": -0.96}, "work_function_of_the_clean_slab_eV": {"rev-vdW-DF2": 5.07, "r²SCAN+rVV10": 5.02, "optB88-vdW": 5.07, "BEEF-vdW": 5.07}, "tilt_of_each_tail_degrees": [50, 41], "thickness_Å": 5.8, "gauche_bonds_within_the_cell's_tails": 0, "each_molecule's_bonds_to_the_face_Å": ["C–W 2.01, C–W 2.19, C–W 2.19, C–W 2.20, C–W 2.37, C–W 2.43", "C–W 2.02, C–W 2.17, C–W 2.17, C–W 2.20, C–W 2.35, C–W 2.36"], "packings_relaxed_with_the_potential": 78, "DFT's_other_packings_above_it_eV_per_molecule": [0.13, 0.17]}, {"molecules_per_nm²": 3.54, "area_per_molecule_Å²": 28.3, "molecules_in_the_cell": 1, "k_points": "8×8", "energy_of_the_equation_per_molecule_eV": {"rev-vdW-DF2": -4.1, "r²SCAN+rVV10": -4.42, "optB88-vdW": -3.99, "BEEF-vdW": -3.64}, "energy_per_area_in_rev-vdW-DF2_eV_per_nm²": -14.5, "change_of_work_function_eV": {"rev-vdW-DF2": -1.1, "r²SCAN+rVV10": -1.22, "optB88-vdW": -1.06, "BEEF-vdW": -1.01}, "work_function_of_the_clean_slab_eV": {"rev-vdW-DF2": 5.06, "r²SCAN+rVV10": 5.01, "optB88-vdW": 5.05, "BEEF-vdW": 5.05}, "tilt_of_each_tail_degrees": [49], "thickness_Å": 5.4, "gauche_bonds_within_the_cell's_tails": 0, "each_molecule's_bonds_to_the_face_Å": ["C–W 2.02, C–W 2.20, C–W 2.20, C–W 2.21, C–W 2.33, C–W 2.34"], "packings_relaxed_with_the_potential": 61, "DFT's_other_packings_above_it_eV_per_molecule": [0.05, 0.16]}], "between_the_densities": {"molecules_per_nm²_with_the_lowest_energy_per_molecule": {"rev-vdW-DF2": 3.54, "r²SCAN+rVV10": 3.54, "optB88-vdW": 3.54, "BEEF-vdW": 3.54}, "one_density_is_within_0.05_eV_of_the_lowest_in_every_method": true, "energy_of_each_added_molecule_eV": {"from 3.54 to 4.04 per nm²": {"rev-vdW-DF2": -3.0, "r²SCAN+rVV10": -3.3, "optB88-vdW": -2.9, "BEEF-vdW": -2.5}, "from 4.04 to 4.72 per nm²": {"rev-vdW-DF2": -3.8, "r²SCAN+rVV10": -4.0, "optB88-vdW": -3.8, "BEEF-vdW": -3.2}}, "note": "An added molecule's energy is a small difference between two layers, which magnifies their errors several times."}, "structure_of_one_layer": {"molecules_per_nm²": 4.72, "cell_Å": [[0.913, 5.162, 0.0], [-3.65, 2.581, 0.0], [0.0, 0.0, 36.0]], "atoms_Å": ["W -2.74 3.87 1.00 held", "W -1.83 5.16 3.24 held", "W -1.83 1.28 5.48", "W -0.91 2.58 7.68", "W 0.00 3.87 1.00 held", "W 0.00 0.00 3.24 held", "W -2.73 3.88 5.48", "W -1.80 5.15 7.79", "W -1.83 1.29 1.00 held", "W -0.91 2.58 3.24 held", "W -0.00 3.87 5.50", "W -3.65 2.59 7.69", "C -4.02 0.91 9.01", "C -5.16 1.67 9.37", "C -5.52 1.80 10.84", "C -5.19 3.16 11.47", "C -5.60 3.19 12.95", "C -5.35 4.54 13.63", "H -5.01 1.00 11.40", "H -6.61 1.62 10.94", "H -4.10 3.35 11.37", "H -5.70 3.96 10.91", "H -6.68 2.95 13.02", "H -5.07 2.39 13.50", "H -5.90 5.35 13.12", "H -4.27 4.80 13.60", "H -5.66 4.52 14.68"]}, "run_times": ["rev-vdW-DF2 relaxation of a molecule in VASP, with the learned potential PET-MAD-S choosing the steps (16 atoms): 193 s on 32 vCPUs (AMD EPYC).", "single points of a molecule in VASP, in rev-vdW-DF2, optB88-vdW, BEEF-vdW (16 atoms): 269 s on 32 vCPUs (AMD EPYC).", "single points of a molecule in VASP, in r²SCAN+rVV10 (16 atoms): 218 s on 32 vCPUs (AMD EPYC).", "rev-vdW-DF2 relaxation of a molecule in VASP, with the learned potential PET-MAD-S choosing the steps (2 atoms): 160 s on 8 vCPUs (AMD EPYC).", "single points of a molecule in VASP, in rev-vdW-DF2, optB88-vdW, BEEF-vdW (2 atoms): 206 s on 8 vCPUs (AMD EPYC).", "single points of a molecule in VASP, in r²SCAN+rVV10 (2 atoms): 183 s on 8 vCPUs (AMD EPYC).", "search over packings with the learned potential PET-MAD-S and D3, 2 runs (27 to 31 atoms): 131 s each on 16 vCPUs (Intel Xeon).", "rev-vdW-DF2 relaxation in VASP, with the learned potential PET-MAD-S choosing the steps, 14 runs (12 to 31 atoms): 584 to 3,981 s each on 16 vCPUs (AMD EPYC).", "single points in VASP, in rev-vdW-DF2, optB88-vdW, BEEF-vdW, 10 runs (12 to 31 atoms): 1,170 to 3,526 s each on 16 vCPUs (AMD EPYC, Intel Xeon).", "single points in VASP, in r²SCAN+rVV10, 6 runs (12 to 58 atoms): 2,826 to 8,075 s each on 32 vCPUs (AMD EPYC).", "single points in VASP, in rev-vdW-DF2, with spin, 2 runs (27 to 31 atoms): 776 to 1,077 s each on 16 vCPUs (AMD EPYC, Intel Xeon).", "search over packings with the learned potential PET-MAD-S and D3 (58 atoms): 365 s on 32 vCPUs (AMD EPYC).", "rev-vdW-DF2 relaxation in VASP, with the learned potential PET-MAD-S choosing the steps, 3 runs (58 atoms): 1,223 to 2,208 s each on 32 vCPUs (AMD EPYC, Intel Xeon).", "single points in VASP, in rev-vdW-DF2, optB88-vdW, BEEF-vdW, 2 runs (58 atoms): 2,553 to 2,738 s each on 32 vCPUs (AMD EPYC).", "single points in VASP, in rev-vdW-DF2, with spin (58 atoms): 1,664 s on 32 vCPUs (AMD EPYC)."]}